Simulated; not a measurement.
{"series": "Ordered monolayers: R = 11-aminoundecyl; bare Rh(111); 5.36 molecules per nm²", "what_changes": "the head", "about": "These values are gathered from the members' own records, and the series may have further members that aren't given here. A pair of members is compared in the methods that have both. The methods disagree on it if two put it in opposite orders, each by more than any stated margin, and it's otherwise too close to tell if one is within that margin. Signs are counted likewise. A percentage is null where the mean size is within the margin. Agreement between methods doesn't show that they're right.", "quantities": [{"quantity": "the energy of the equation, per molecule, in eV", "methods_and_checks": ["Plane-wave PAW DFT in VASP 6.6.1, at 0 K with no vibrations. rev-vdW-DF2 relaxed the structures, and r²SCAN+rVV10, optB88-vdW and BEEF-vdW are single points on those. These calculations missed our marks against measured monolayers, as their changes of work function are off by 69 to 87%, mostly too negative, and their energies are unchecked. A second, harder search of 55 random layers found a packing over 0.1 eV lower for 3 of them, by up to 0.3 eV (16%). It moved their changes of work function, which depend strongly on the packing, by about 0.14 eV (12%) on average, and by up to 1.6 eV."], "members": [{"member": "R–COOH → RCOO* + ½ H₂", "rev-vdW-DF2": -1.75, "r²SCAN+rVV10": -1.93, "optB88-vdW": -2.25, "BEEF-vdW": -1.4}, {"member": "R–SH → RS* + ½ H₂", "rev-vdW-DF2": -2.77, "r²SCAN+rVV10": -2.93, "optB88-vdW": -3.1, "BEEF-vdW": -2.31}], "agreement": {"margin": 0.1, "all methods": {"on_each_member's_sign": {"agree": 2, "disagree": 0}, "on_each_pair's_order": {"agree": 1, "disagree": 0}}, "r²SCAN+rVV10 against rev-vdW-DF2": {"on_each_member's_sign": {"agree": 2, "disagree": 0}, "on_each_pair's_order": {"agree": 1, "disagree": 0}, "mean_difference": -0.17, "mean_absolute_difference_as_percent_of_the_mean_size": 7.5, "mean_absolute_difference_in_changes_between_members_as_percent_of_their_mean_size": 2.0}, "optB88-vdW against rev-vdW-DF2": {"on_each_member's_sign": {"agree": 2, "disagree": 0}, "on_each_pair's_order": {"agree": 1, "disagree": 0}, "mean_difference": -0.415, "mean_absolute_difference_as_percent_of_the_mean_size": 18.4, "mean_absolute_difference_in_changes_between_members_as_percent_of_their_mean_size": 16.7}, "BEEF-vdW against rev-vdW-DF2": {"on_each_member's_sign": {"agree": 2, "disagree": 0}, "on_each_pair's_order": {"agree": 1, "disagree": 0}, "mean_difference": 0.405, "mean_absolute_difference_as_percent_of_the_mean_size": 17.9, "mean_absolute_difference_in_changes_between_members_as_percent_of_their_mean_size": 10.8}}}, {"quantity": "the change of work function, in eV", "methods_and_checks": ["Plane-wave PAW DFT in VASP 6.6.1, at 0 K with no vibrations. rev-vdW-DF2 relaxed the structures, and r²SCAN+rVV10, optB88-vdW and BEEF-vdW are single points on those. These calculations missed our marks against measured monolayers, as their changes of work function are off by 69 to 87%, mostly too negative, and their energies are unchecked. A second, harder search of 55 random layers found a packing over 0.1 eV lower for 3 of them, by up to 0.3 eV (16%). It moved their changes of work function, which depend strongly on the packing, by about 0.14 eV (12%) on average, and by up to 1.6 eV."], "members": [{"member": "R–COOH → RCOO* + ½ H₂", "rev-vdW-DF2": -2.16, "r²SCAN+rVV10": -2.11, "optB88-vdW": -2.1, "BEEF-vdW": -1.9}, {"member": "R–SH → RS* + ½ H₂", "rev-vdW-DF2": -2.23, "r²SCAN+rVV10": -2.19, "optB88-vdW": -2.19, "BEEF-vdW": -2.01}], "agreement": {"margin": 0.3, "all methods": {"on_each_member's_sign": {"agree": 2, "disagree": 0}, "on_each_pair's_order": {"agree": 0, "disagree": 0, "too_close_to_tell": 1}}, "r²SCAN+rVV10 against rev-vdW-DF2": {"on_each_member's_sign": {"agree": 2, "disagree": 0}, "on_each_pair's_order": {"agree": 0, "disagree": 0, "too_close_to_tell": 1}, "mean_difference": 0.045, "mean_absolute_difference_as_percent_of_the_mean_size": 2.1, "mean_absolute_difference_in_changes_between_members_as_percent_of_their_mean_size": null}, "optB88-vdW against rev-vdW-DF2": {"on_each_member's_sign": {"agree": 2, "disagree": 0}, "on_each_pair's_order": {"agree": 0, "disagree": 0, "too_close_to_tell": 1}, "mean_difference": 0.05, "mean_absolute_difference_as_percent_of_the_mean_size": 2.3, "mean_absolute_difference_in_changes_between_members_as_percent_of_their_mean_size": null}, "BEEF-vdW against rev-vdW-DF2": {"on_each_member's_sign": {"agree": 2, "disagree": 0}, "on_each_pair's_order": {"agree": 0, "disagree": 0, "too_close_to_tell": 1}, "mean_difference": 0.24, "mean_absolute_difference_as_percent_of_the_mean_size": 10.9, "mean_absolute_difference_in_changes_between_members_as_percent_of_their_mean_size": null}}}]}